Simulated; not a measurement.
{"formula": "Ba10N5ClF4", "space_group": "R-3m", "property": "band gap", "method": {"name": "HSE06, without phonons or spin–orbit coupling, but for the values that name the coupling", "program": "dft", "known_error": "In our tests on 150 semiconductors to which it gave 1 to 4 eV, HSE06 missed the measured gap by 0.3 eV on average, and was up to about 1 eV too narrow in ionic ones."}, "notes": ["Coordinates of k are in the reciprocal axes of the conventional cell."], "values": {"band_gap_eV": 1.89, "gap_type": "direct", "valence_top_at": "zone-boundary point k = (0, 0.5, 1)", "conduction_bottom_at": "zone-boundary point k = (0, 0.5, 1)", "least_direct_gap_eV": 1.89, "band_gap_with_spin_orbit_eV": 1.87}, "structure": {"cell": {"a": 4.016, "c": 102.478}, "sites": [["Ba", "6c", 0, 0, 0.0498], ["Ba", "6c", 0, 0, 0.1435], ["Ba", "6c", 0, 0, 0.2543], ["Ba", "6c", 0, 0, 0.348], ["Ba", "6c", 0, 0, 0.4476], ["N", "3a", 0, 0, 0], ["N", "6c", 0, 0, 0.2044], ["N", "6c", 0, 0, 0.3978], ["Cl", "3b", 0, 0, 0.5], ["F", "6c", 0, 0, 0.0967], ["F", "6c", 0, 0, 0.3011]], "relaxed_in": "r²SCAN", "starting_structure": "a guess, made by putting other elements into another crystal's structure, and relaxing or resizing it with learned potentials"}, "ground_state": {"method": "r²SCAN", "program": "dft", "energy_above_hull_meV_per_atom": 1, "band_gap_eV": 1.19, "magnetic_order": "none"}, "notes_on_the_results": {"notes": ["The gap with spin–orbit coupling is HSE06's, less the 0.02 eV that the coupling takes from the gap in r²SCAN on this structure."]}, "run_times": {"this_property": ["HSE06 single point with band energies (20 atoms, 49 k-points, bands at 2 k-points): 59 s on 16 vCPUs (Intel Xeon).", "r²SCAN+SOC single point with band energies (20 atoms, 49 k-points, with a search for the band edges over many further k-points): 12 s on 16 vCPUs (AMD EPYC).", "Together these used 19 vCPU-minutes.", "Of these, the runs added for a study of the band edges with spin–orbit coupling (methods run: r²SCAN+SOC) used 3.2 vCPU-minutes.", "A calculation may also rest on runs that weren't added for it."]}}